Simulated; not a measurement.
{"formula": "SrCu5In", "space_group": "I-4m2", "property": "Bader charges", "method": {"name": "r²SCAN, with Bader's analysis of the density", "program": "our DFT code", "known_error": "In our tests on over 100 crystals, our DFT code's and VASP's mean charges of an element differed by 0.01 e in the median, and by about 0.3 e at most, in perchlorates, where our DFT code's match a calculation with all the electrons."}, "notes": ["Sites are numbered by element in the order of the structure's list, and are given only where an element's atoms differ by 0.05 e or more.", "A Bader charge is not an oxidation state: in a salt it's usually smaller, and in an alloy it also counts how the atoms share the space.", "Our own script averages the atoms' charges, and gives any maximum of the density on a bond between two like atoms of a non-metal or metalloid to those atoms.", "Electrons between the atoms, as in an electride, count as an atom's unless the density has a maximum there."], "structure": {"cell": {"a": 6.629, "c": 5.213}, "sites": [["Sr", "2a", 0, 0, 0], ["Cu", "2c", 0, 0.5, 0.25], ["Cu", "8g", 0.3153, 0.3153, 0], ["In", "2d", 0, 0.5, 0.75]], "relaxed_in": "r²SCAN", "starting_structure": "a guess, made by putting other elements into another crystal's structure, and relaxing or resizing it with learned potentials"}, "values": {"mean_charges_e": {"Sr": 1.31, "Cu": -0.29, "In": 0.16}, "charges_of_unlike_sites_e": {"Cu1": -0.18, "Cu2": -0.32}, "mean_basin_volumes_Å3": {"Sr": 16.8, "Cu": 15.8, "In": 18.8}}, "ground_state": {"method": "r²SCAN", "program": "our DFT code", "energy_above_hull_meV_per_atom": 137, "magnetic_order": "none"}, "run_times": {"this_property": ["Our DFT code, r²SCAN single point with Bader charges (7 atoms, 768 k-points): 40 s on 4 vCPUs (Intel Xeon)."]}}